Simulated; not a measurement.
{"series": "Adsorption of NH3 on hydroxylated HfO₂, beyond DFT", "what_changes": "its form and face", "about": "These values are gathered from the members' own records, and the series may have further members that aren't given here. A pair of members is compared in the methods that have both. The methods disagree on it if two put it in opposite orders, each by more than any stated margin, and it's otherwise too close to tell if one is within that margin. Signs are counted likewise. A percentage is null where the mean size is within the margin. Agreement between methods doesn't show that they're right.", "quantities": [{"quantity": "adsorption energy, in eV", "methods_and_checks": ["Plane-wave PAW DFT, with one adsorbate in a periodic slab's cell. A learned potential proposed the poses, r²SCAN+rVV10 relaxed the best, and the other functionals took its lowest structure, which they relaxed again on metals and left as it was elsewhere, so another form may be lower in them. Each value is for the lowest structure found in which the adsorbate stays whole, counted from the clean slab and the free adsorbate, and is negative for binding. A member that reacted in every start, or in effect in its lowest structure, is missing. Reactions weren't searched for and no barrier was calculated, so a member with no remark on a lower product may be only metastable too. Members can also differ in their cell, as each one's coverage shows, and unlike surfaces in their slab's thickness and in how fully they're ended. The methods beyond DFT are single points on r²SCAN+rVV10's structures. The RPA takes the whole slab and PBEsol's orbitals, and rSE adds renormalised single excitations. A CCSD(T)-corrected value is RPA+rSE's on the slab, or failing that r²SCAN+rVV10's, plus CCSD(T)'s difference from it on a capped cluster."], "members": [{"member": "hydroxylated monoclinic HfO₂(-111), with 2.3 terminal OH and 2.3 bridging OH per nm²", "note": "0.8 per nm²; N bonded to the surface's Hf at 2.35 Å, hydrogen-bonded; in r²SCAN+rVV10 its class is unchecked against measurements; in RPA+rSE its class is unchecked against measurements", "RPA+rSE": -1.46, "RPA": -1.37, "r²SCAN+rVV10": -1.47, "rev-vdW-DF2": -1.32, "RPBE-D3": -1.26, "HSE06-D3": -1.44, "ωB97M-V": -1.49}, {"member": "hydroxylated monoclinic HfO₂(001), with 7.6 bridging OH per nm²", "note": "0.9 per nm²; N bonded to the surface's Hf at 2.37 Å, hydrogen-bonded; in r²SCAN+rVV10 its class is unchecked against measurements; in RPA+rSE its class is unchecked against measurements", "RPA+rSE": -1.19, "RPA": -1.06, "r²SCAN+rVV10": -1.19, "rev-vdW-DF2": -1.05, "RPBE-D3": -0.98, "HSE06-D3": -1.13, "ωB97M-V": -1.17}, {"member": "amorphous HfO₂ with 6.7 OH per nm²", "note": "0.8 per nm²; N bonded to the surface's Hf at 2.42 Å, reaching below the outermost atoms; in r²SCAN+rVV10 its class is unchecked against measurements; in RPA+rSE its class is unchecked against measurements", "RPA+rSE": -1.06, "RPA": -0.94, "r²SCAN+rVV10": -1.06, "rev-vdW-DF2": -0.93, "RPBE-D3": -0.9, "HSE06-D3": -1.03, "ωB97M-V": -1.07}], "agreement": {"margin": 0.05, "all methods": {"on_each_member's_sign": {"agree": 3, "disagree": 0}, "on_each_pair's_order": {"agree": 3, "disagree": 0}}, "RPA against RPA+rSE": {"on_each_member's_sign": {"agree": 3, "disagree": 0}, "on_each_pair's_order": {"agree": 3, "disagree": 0}, "mean_difference": 0.113, "mean_absolute_difference_as_percent_of_the_mean_size": 9.2, "mean_absolute_difference_in_changes_between_members_as_percent_of_their_mean_size": 10.0}, "r²SCAN+rVV10 against RPA+rSE": {"on_each_member's_sign": {"agree": 3, "disagree": 0}, "on_each_pair's_order": {"agree": 3, "disagree": 0}, "mean_difference": -0.00333, "mean_absolute_difference_as_percent_of_the_mean_size": 0.3, "mean_absolute_difference_in_changes_between_members_as_percent_of_their_mean_size": 2.5}, "rev-vdW-DF2 against RPA+rSE": {"on_each_member's_sign": {"agree": 3, "disagree": 0}, "on_each_pair's_order": {"agree": 3, "disagree": 0}, "mean_difference": 0.137, "mean_absolute_difference_as_percent_of_the_mean_size": 11.1, "mean_absolute_difference_in_changes_between_members_as_percent_of_their_mean_size": 2.5}, "RPBE-D3 against RPA+rSE": {"on_each_member's_sign": {"agree": 3, "disagree": 0}, "on_each_pair's_order": {"agree": 3, "disagree": 0}, "mean_difference": 0.19, "mean_absolute_difference_as_percent_of_the_mean_size": 15.4, "mean_absolute_difference_in_changes_between_members_as_percent_of_their_mean_size": 12.5}, "HSE06-D3 against RPA+rSE": {"on_each_member's_sign": {"agree": 3, "disagree": 0}, "on_each_pair's_order": {"agree": 3, "disagree": 0}, "mean_difference": 0.0367, "mean_absolute_difference_as_percent_of_the_mean_size": 3.0, "mean_absolute_difference_in_changes_between_members_as_percent_of_their_mean_size": 10.0}, "ωB97M-V against RPA+rSE": {"on_each_member's_sign": {"agree": 3, "disagree": 0}, "on_each_pair's_order": {"agree": 3, "disagree": 0}, "mean_difference": -0.00667, "mean_absolute_difference_as_percent_of_the_mean_size": 1.6, "mean_absolute_difference_in_changes_between_members_as_percent_of_their_mean_size": 12.5}}}]}